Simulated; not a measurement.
{"formula": "La5ZnSn2", "space_group": "I4/mcm", "property": "magnetic ground state among collinear orders", "method": {"name": "r²SCAN", "program": "dft", "known_error": "On metals with no moment on V to Ni or in an f shell in our tests, it told rightly whether a magnet has a net moment or is an antiferromagnet in 4 of 7, gave moments to 7 of 18 that have no magnetic order, and made weak magnets' moments several times too large. Its competing phases and elements may have used any of our builds. Put on one zero, their energies agreed within 0.13 meV per atom in nine of ten, but about one magnetic run in fifty ended in another state."}, "notes": ["The moments are spins alone, and a site's is that within a sphere whose radius is about 0.4 of its atom's shortest bond.", "A label such as La2 counts that element's sites, in the structure's order.", "The values with spin–orbit coupling rest on a further run, with no atom moved and the spins started along c. All the others leave it out.", "The polarisation is averaged over about 0.1 eV."], "caution": "Some of these results are doubtful; see the notes after them.", "structure": {"cell": {"a": 8.739, "c": 13.204}, "sites": [["La", "4c", 0, 0, 0], ["La", "16l", 0.1681, 0.6681, 0.1566], ["Zn", "4a", 0, 0, 0.25], ["Sn", "8h", 0.3687, 0.8687, 0]], "relaxed_in": "r²SCAN", "starting_structure": "a guess, made by putting other elements into a known structure and scaling its cell"}, "values": {"magnetic_order": "ferromagnetic", "kind_of_order_is_decided_in_this_method": false, "net_moment_μB_per_formula_unit": 1.05, "magnetisation_T": 0.048, "site_moments_μB": {"La2": 0.1}, "spin_polarisation_at_fermi_level_percent": 17, "with_spin_orbit": {"net_spin_moment_μB_per_formula_unit": 1.04}, "without_it_on_the_same_k_points": {"net_spin_moment_μB_per_formula_unit": 1.03}, "list_of_orders": [{"order": "parallel spins", "energy_meV_per_magnetic_atom": 0}, {"order": "no moments", "energy_meV_per_magnetic_atom": 19.7}]}, "ground_state": {"method": "r²SCAN", "program": "dft", "energy_above_hull_meV_per_atom": 83}, "notes_on_the_results": {"notes": ["By their coarse meshes of k-points, the list's energies can be several meV off.", "The crystal's relaxation moved far from the starting structure.", "The magnetic order is undecided, since a rougher run with opposed spins, which are slight within the atomic spheres, ended near or below parallel spins and wasn't followed up. The values are for the lowest of the other states. DFT often gives a metal weak moments that the real one lacks, so this one's may not be real.", "No state is clearly lower than this one, of those found from seven collinear starts. The list's distances and energies, per magnetic atom, are from rougher runs with fewer k-points, on the structure relaxed from parallel spins. With the two compared states relaxed and with the full k-points, the best other state lies 6.5 meV per magnetic atom higher. One rougher run, whose opposed spins are slight within the atomic spheres, ended 1.4 meV per magnetic atom below parallel spins, and isn't counted among the other states. So parallel spins may lead by less or not at all. The atoms that count as magnetic here are 4/5 of the La."]}}